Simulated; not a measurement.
{"formula": "AcSnF7", "space_group": "P2_1", "property": "effective masses", "method": {"name": "r²SCAN without spin–orbit coupling or phonons, as the bare bands' conductivity masses, averaged over each edge's carriers at 300 K", "program": "The DFT code and BoltzTraP2 26.3.1"}, "notes": ["A carrier's mass is the harmonic mean over directions.", "The distance to the next band is the least at one k-point, among the states within 0.1 eV of the edge.", "Spin–orbit coupling on its heavy atoms can change the masses markedly.", "Values are capped at 50 mₑ. A heavier mass is only rough, and the interpolation's noise can make it far too light.", "Coordinates of k are in the reciprocal axes of the conventional cell.", "The remaining notes are on the crystal's structure and ground state.", "The gap of a halide in r²SCAN is typically 25 to 35% too narrow, by our tests."], "caution": "Some of these results are doubtful; see the notes after them.", "structure": {"cell": {"a": 6.508, "b": 5.816, "c": 8.639, "beta": 101.76}, "sites": [["Ac", "2a", 0.1651, 0, 0.188], ["Sn", "2a", 0.3049, 0.0121, 0.7212], ["F", "2a", 0.07, 0.7966, 0.7158], ["F", "2a", 0.0779, 0.6473, 0.0389], ["F", "2a", 0.1101, 0.2754, 0.7059], ["F", "2a", 0.2595, -0.0012, 0.4895], ["F", "2a", 0.3523, 0.0281, 0.954], ["F", "2a", 0.4859, 0.2621, 0.2608], ["F", "2a", 0.4656, 0.7327, 0.2776]], "relaxed_in": "r²SCAN", "starting_structure": "a guess, made by putting other elements into another crystal's structure, and relaxing or resizing it with learned potentials"}, "values": {"electron_mass_mₑ": 0.73, "electron_masses_by_direction_mₑ": {"at 11° from [10−1]": 0.65, "along b": 0.74, "at 6° from [101]": 0.8}, "electron_density_of_states_mass_mₑ": 0.71, "effective_density_of_conduction_states_at_300_K_per_cm3": 1.5e+19, "conduction_bottom_at": "Γ", "distance_to_the_next_conduction_band_eV": 0.7, "hole_mass_mₑ": 15, "hole_masses_by_direction_mₑ": {"along b": 5.2, "at 5° from [101]": "over 50", "at 12° from [10−1]": "over 50"}, "hole_density_of_states_mass_mₑ": 15, "effective_density_of_valence_states_at_300_K_per_cm3": 1.5e+21, "valence_top_at": "zone-boundary point k = (0, 0, 0.5)", "distance_to_the_next_valence_band_eV": 0.01}, "ground_state": {"method": "r²SCAN", "program": "dft", "energy_above_hull_meV_per_atom": 0, "magnetic_order": "none"}, "notes_on_the_results": {"notes": ["The valence band comes within 0.02 eV of its top at Γ too.", "Holes, whose edge lies at the zone-boundary point k = (0, 0, 0.5): 5.23 mₑ along b, 430 at 5° from [101] and 860 at 12° from [10−1], with a harmonic mean of 15.4. Their band comes within 0.02 eV of that edge at Γ, where the gap counts as direct. Their density-of-states mass, with all bands and valleys, is 15.3 mₑ. At the edge's own wavevector, the next band lies 0.13 eV lower. Among the states within 0.1 eV of the edge, that vertical distance falls to about 0.01 eV."], "on_the_method": {"known_error": "We have no test on bands as narrow as its holes', whose masses depend strongly on the functional, and whose real carriers often hop as small polarons, while in our tests the electrons' masses of 12 semiconductors were 8% off HSE06's."}}, "run_times": {"this_property": ["r²SCAN single point with band energies, 5 runs (18 atoms, 36 k-points): from 28 s (bands at 53 k-points) to 69 s (bands at 320 k-points) on 16 vCPUs, summing to 4.2 min.", "r²SCAN single point with band energies (18 atoms, 36 k-points, bands at 1 k-point): 19 s on 4 vCPUs (AMD EPYC).", "BoltzTraP2, band interpolation and Boltzmann transport (18 atoms, 7 bands, 403 irreducible k-points): 4 s on 4 vCPUs (AMD EPYC).", "Together these used 70 vCPU-minutes."]}}